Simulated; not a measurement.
{"formula": "Mg3B7O13F", "space_group": "R3c", "property": "lattice thermal conductivity", "of": {"temperature_K": 300}, "method": {"name": "the phonons' Boltzmann equation with three-phonon, four-phonon and isotope scattering, and wave-like tunnelling between branches, on forces from r²SCAN", "program": "The DFT code, phono3py 4.13 and FourPhonon 1.3, with our own scripts for the force constants", "known_error": "In our test of r²SCAN near 300 K on 44 crystals that are bonded in three dimensions, it lay typically 13% above single crystals' measured values and 50% above polycrystals', and one in ten was off by a factor of 2."}, "notes": ["The conductivity is a mean over directions, for the perfect lattice as it is at 0 K, whether or not that survives to this temperature.", "The force constants were fitted to the forces in 48 randomly displaced supercells, with Born charges found by perturbation theory with r²SCAN.", "The strongest bonds set the cubic forces' share, which says little of a loosely held atom.", "The carriers' medians are weighted by the heat that each mode carries, and that of the free path needn't be the product of the other two. These medians follow whichever modes still carry the heat, so more scattering can raise them.", "Branches are counted from the lowest at each wavevector.", "The phonons' mesh has 225 wavevectors, and a listed mode's share of the heat is that of all its equivalent wavevectors together. The modes nearest Γ also stand for the longer waves that the mesh misses, so their shares, and those of the lowest frequencies, depend on the mesh.", "Tunnelling between branches is in the conductivity, and is left out of the shares of the heat and of the medians.", "The crystal is taken as perfectly ordered, and any mixing of its elements on one kind of site, as in a solid solution, would usually lower the conductivity, and greatly if their masses differ widely.", "An element's sites are numbered in the order in which the structure lists them.", "Wavevectors q are in the reciprocal axes of the conventional cell.", "The remaining notes are on the crystal's structure and ground state.", "The gap in r²SCAN is typically 20 to 30% too narrow, by our tests."], "values": {"conductivity_W_per_m_K": 15, "conductivity_by_axis_W_per_m_K": {"a": 15, "b": 15, "c": 16}, "isotopically_pure_conductivity_W_per_m_K": 15, "conductivity_in_100_nm_grains_W_per_m_K": 7.8, "conductivity_by_axis_within_one_100_nm_grain_W_per_m_K": {"a": 7.9, "b": 7.9, "c": 7.7}, "frequency_below_which_heat_is_carried_in_100_nm_grains_cm-1": {"50%": 122, "90%": 272}, "percent_of_heat_by_the_lowest_three_branches_in_100_nm_grains": 63, "lattice_thermal_diffusivity_mm2_per_s": 6.4, "isochoric_heat_capacity_MJ_per_m3_K": 2.4, "heat_carriers": {"median_free_path_nm": 98, "median_speed_km_per_s": 5.4, "median_lifetime_ps": 16, "percent_of_heat_capacity_that_carries_half_the_heat": 0.52}, "frequency_below_which_heat_is_carried_cm-1": {"50%": 100, "90%": 195}, "percent_of_heat_by_frequency_cm-1": {"0 to 50": 10, "50 to 100": 39, "100 to 150": 33, "150 to 200": 9, "200 to 250": 4, "250 to 300": 1, "over 300": 5}, "percent_of_heat_by_branch": {"1": 31, "2": 24, "3": 24, "4": 6, "5": 3, "6": 1, "7 to 144": 11}, "modes_that_carry_the_most_heat": [{"branch": 1, "at": "q = (1/5, 0, 0)", "equivalent_wavevectors": 6, "frequency_cm-1": 52, "speed_km_per_s": 5.6, "lifetime_ps": 55, "percent_of_heat": 6.2}, {"branch": 3, "at": "q = (1/5, 0, 0)", "equivalent_wavevectors": 6, "frequency_cm-1": 92, "speed_km_per_s": 9.6, "lifetime_ps": 16, "percent_of_heat": 5.2}, {"branch": 3, "at": "q = (0, 0, 1/3)", "equivalent_wavevectors": 2, "frequency_cm-1": 48, "speed_km_per_s": 8.9, "lifetime_ps": 80, "percent_of_heat": 4.0}, {"branch": 3, "at": "q = (0, 1/5, 1/3)", "equivalent_wavevectors": 6, "frequency_cm-1": 103, "speed_km_per_s": 9.0, "lifetime_ps": 17, "percent_of_heat": 3.8}, {"branch": 1, "at": "q = (1/5, 0, 1/3)", "equivalent_wavevectors": 6, "frequency_cm-1": 61, "speed_km_per_s": 5.4, "lifetime_ps": 44, "percent_of_heat": 3.7}, {"branch": 3, "at": "q = (1/5, 0, 1/3)", "equivalent_wavevectors": 6, "frequency_cm-1": 101, "speed_km_per_s": 9.3, "lifetime_ps": 14, "percent_of_heat": 3.4}, {"branch": 2, "at": "q = (1/5, 0, 0)", "equivalent_wavevectors": 6, "frequency_cm-1": 56, "speed_km_per_s": 5.8, "lifetime_ps": 24, "percent_of_heat": 2.9}, {"branch": 1, "at": "q = (0, 1/5, 1/3)", "equivalent_wavevectors": 6, "frequency_cm-1": 60, "speed_km_per_s": 5.3, "lifetime_ps": 35, "percent_of_heat": 2.9}], "heat_capacity_weighted_anharmonic_linewidth_percent_of_frequency": 0.74, "cubic_forces_at_classical_thermal_displacements_percent_of_harmonic": 10, "four_phonon_percent_of_heat_carrying_phonons_scattering": 3, "tunnelling_percent_of_conductivity": 5}, "structure": {"cell": {"a": 8.46, "c": 21.13}, "sites": [["Mg", "18b", 0.059, 0.529, 0], ["B", "6a", 0, 0, 0.1122], ["B", "18b", 0.0055, 0.4996, 0.2591], ["B", "18b", 0.1009, 0.2053, 0.4807], ["O", "6a", 0, 0, 0.4975], ["O", "18b", 0.0226, 0.4389, 0.6971], ["O", "18b", 0.0272, 0.2268, 0.9219], ["O", "18b", 0.0679, 0.3719, 0.1391], ["O", "18b", 0.1642, 0.0055, 0.6146], ["F", "6a", 0, 0, 0.3064]], "relaxed_in": "r²SCAN", "starting_structure": "a guess, made by putting other elements into another crystal's structure, and relaxing or resizing it with learned potentials"}, "ground_state": {"method": "r²SCAN", "program": "dft", "energy_above_hull_meV_per_atom": 0, "magnetic_order": "none"}, "notes_on_the_results": {"notes": ["The conductivity would be 4% higher without four-phonon scattering, and unchanged in the relaxation-time approximation.", "Our own correction for the longest sound waves, which phono3py's mesh samples poorly, gives 15% of the conductivity.", "The grains' walls are taken to scatter every phonon. The conductivity in grains includes 0.70 W/(m K) of tunnelling, which was calculated again with the walls' scattering added to the modes' widths. The values by axis within one grain include tunnelling.", "Tunnelling isn't calculated again for the mean values without four-phonon scattering and with one isotope of each element, but is held at 0.70 W/(m K).", "By the fitted force constants, the lowest optical mode at Γ is 159 cm⁻¹, with 41% of its kinetic energy on Mg, 36% on O (11% on O2 and 10% on O4) and 14% on F; and the lowest mode of the waves that double the cell, at q = (0, 0, 3/2), is 116 cm⁻¹, moving the atoms mostly perpendicular to c, with 51% of its kinetic energy on O (14% on O5 and 13% on O4), 25% on Mg and 16% on B. A mode can be low because its atoms are heavy, so these shares needn't show which atom is held most loosely.", "A separate calculation of its harmonic spectrum, by frozen waves, found no imaginary mode at its own wavevectors."]}, "run_times": {"this_property": ["Drawing of randomly displaced supercells: 7 s on 4 vCPUs (AMD EPYC).", "r²SCAN single point, 52 runs: from 8 s (144 atoms, 2 k-points) to 38 s (240 atoms, 2 k-points) on 16 vCPUs, summing to 15 min.", "r²SCAN DFPT permittivity and Born charges with their ground state (48 atoms, 3×3×3 k-mesh, further k-points of its own for the field's response): 20 s on 16 vCPUs (AMD EPYC).", "phono3py and FourPhonon, phonon Boltzmann transport with three-phonon scattering and randomly sampled four-phonon processes, after a fit of force constants to given forces (48 atoms, 225 three-phonon q-points): 18 min on 16 vCPUs (AMD EPYC).", "Together these used 8.9 vCPU-hours."]}}